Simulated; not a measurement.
{"formula": "Lu5Si3O", "space_group": "I4/mcm", "property": "Bader charges", "method": {"name": "r²SCAN, with Bader's analysis of the density", "program": "our DFT code", "known_error": "In our tests on over 100 crystals, our DFT code's and VASP's mean charges of an element differed by 0.01 e in the median, and by about 0.3 e at most, in perchlorates, where our DFT code's match a calculation with all the electrons."}, "notes": ["Sites are numbered by element in the order of the structure's list, and are given only where an element's atoms differ by 0.05 e or more.", "A Bader charge is not an oxidation state: in a salt it's usually smaller, and in an alloy it also counts how the atoms share the space.", "Our own script averages the atoms' charges, and gives any maximum of the density on a bond between two like atoms of a non-metal or metalloid to those atoms.", "Electrons between the atoms, as in an electride, count as an atom's unless the density has a maximum there."], "caution": "The crystal's structure or ground state is in some doubt; see the notes after the results.", "structure": {"cell": {"a": 7.497, "c": 13.017}, "sites": [["Lu", "4c", 0, 0, 0], ["Lu", "16l", 0.1559, 0.6559, 0.1441], ["Si", "4a", 0, 0, 0.25], ["Si", "8h", 0.3602, 0.8602, 0], ["O", "4b", 0, 0.5, 0.25]], "relaxed_in": "r²SCAN", "starting_structure": "a guess, made by putting other elements into a known structure and scaling its cell"}, "values": {"mean_charges_e": {"Lu": 1.55, "Si": -2.1, "O": -1.46}, "charges_of_unlike_sites_e": {"Lu1": 1.41, "Lu2": 1.59, "Si1": -2.26, "Si2": -2.03}, "mean_basin_volumes_Å3": {"Lu": 15.7, "Si": 30.5, "O": 12.7}}, "ground_state": {"method": "r²SCAN", "program": "our DFT code", "energy_above_hull_meV_per_atom": 34, "magnetic_order": "ferromagnetic"}, "notes_on_the_results": {"notes": ["The remaining notes are on the crystal's structure and ground state.", "DFT often gives a metal weak moments that the real one lacks, so this one's may not be real."]}, "run_times": {"this_property": ["Our DFT code, r²SCAN single point with Bader charges (18 atoms, 245 k-points, spin-polarised): 62 s on 16 vCPUs (AMD EPYC)."]}}